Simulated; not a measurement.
{"step": "Al(CH3)2ClF* → Al(CH3)ClF* + CH3*", "face": "RuAl(100)", "method": "r²SCAN+rVV10 single points in two plane-wave PAW programs, our DFT code and VASP 6.6.1 (at 600 eV, mostly on its GW or hard potentials, with real-space projectors and from a rough start in RPBE), on a saddle and the minima on its two sides, as rev-vdW-DF2 made them from a learned potential's path. They share the slab of 84 atoms, the k-mesh and the smearing. Both values are without spin, so that they can be compared. rev-vdW-DF2 found no moment at the saddle, though r²SCAN may have a lower, magnetic state. The minima needn't be the lowest states of the reactants and products, and a star marks what is adsorbed. This tests the programs, and says nothing of the functional's own error.", "bonded": {"before": "Al to 4 Al and 1 Ru; C to 1 Al (×2); Cl to 1 Al; F to 1 Al", "top": "Al to 4 Al and 1 Ru; C to 2 Al; Cl to 1 Al; F to 1 Al", "after": "Al to 4 Al and 1 Ru; C to 1 Al; Cl to 1 Al; F to 1 Al"}, "top_above_the_minimum_before_it_eV": {"our DFT code": 0.617, "VASP": 0.621, "difference": "0.004 eV, 0.6% of their mean size"}, "top_above_the_minimum_after_it_eV": {"our DFT code": 0.604, "VASP": 0.602, "difference": "0.002 eV, 0.3% of their mean size"}, "run_times": ["r²SCAN+rVV10 single point on a slab in our DFT code, with a search for lower electronic states, 3 runs (95 atoms): 149 to 272 s each on 16 vCPUs (AMD EPYC, Intel Xeon)."]}